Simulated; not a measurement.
{"formula": "RuPdAs6", "space_group": "C2/m", "property": "orbital make-up of the electronic states", "method": {"name": "r²SCAN, with Löwdin's projections of the states", "program": "our DFT code", "known_error": "In our tests on 61 crystals, our DFT code and VASP agreed within 0.05 eV on a centre and 1 point on a share nine times in ten, but another choice of orbitals often changes a share by 10 to 60% of itself, and typically moves a centre by 0.1 eV, or by 0.3 for an early metal's d and 0.7 for a metal's p."}, "notes": ["Our DFT code projects the states on free atoms' orbitals, made orthogonal by Löwdin's method, and our own script averages over energy, so counts and shares are approximate.", "A shell's centre is the mean energy of the middle 80% of its filled states, over all its element's atoms, and its marks are the means around their 10% and 90% points. Its count includes its share of the bonds, so a formally empty shell has one too.", "Energies are from the Fermi level, and states are counted down to −12 eV, or −17 for As 4s and As 4p. A shell may have gaps between its marks, so its centre is a mean and needn't be a level. Weight in a distant band can pull a mark far out, and the centre too.", "Densities of states are of both spins, and are converged to about 5%, except beside narrow peaks and in dips. Those at the Fermi level are averaged over about 0.1 eV, so beside a steep edge they take in its tail.", "The rest of the states lies in shells that aren't named, such as most elements' outer s, or in no orbital, as between the atoms. Most metals' empty p shells aren't projected on, so their neighbours' counts and shares take in part of that weight."], "caution": "The crystal's structure or ground state is in some doubt; see the notes after the results.", "values": {"filled_shells": {"Ru 4d": {"electrons_per_atom": 7.4, "centre_eV": -2.61, "lower_mark_eV": -5.6, "upper_mark_eV": -1.1}, "Pd 4d": {"electrons_per_atom": 9.0, "centre_eV": -4.45, "lower_mark_eV": -6.1, "upper_mark_eV": -3.0}, "As 4s": {"electrons_per_atom": 1.7, "centre_eV": -11.29, "lower_mark_eV": -13.9, "upper_mark_eV": -6.3}, "As 4p": {"electrons_per_atom": 3.3, "centre_eV": -3.76, "lower_mark_eV": -8.1, "upper_mark_eV": -1.2}}, "states_at_the_fermi_level_per_eV_per_atom": 0.026, "mean_states_per_eV_per_atom_in_ranges_from_the_fermi_level": {"−1.5 to 0 eV": 0.43, "−0.3 to 0 eV": 0.032, "0 to 0.3 eV": 0.044, "0 to 1.5 eV": 0.34}, "shares_at_the_fermi_level_percent": {"As 4p": 49, "Pd 4d": 17, "As 4s": 16, "Ru 4d": 13, "the rest": 5}, "states_at_the_fermi_level_per_eV_per_atom_of_its_element": {"Ru 4d": 0.026, "Pd 4d": 0.036, "As 4s": 0.005, "As 4p": 0.017}}, "structure": {"cell": {"a": 12.101, "b": 8.556, "c": 8.555, "beta": 135.06}, "sites": [["Ru", "4e", 0.25, 0.25, 0], ["Pd", "4f", 0.25, 0.25, 0.5], ["As", "4i", 0.1441, 0, 0.5002], ["As", "4i", 0.1463, 0, 0.8044], ["As", "8j", 0.0051, 0.3495, 0.86], ["As", "8j", 0.1505, 0.3546, 0.6555]], "relaxed_in": "r²SCAN", "starting_structure": "a guess, made by putting other elements into another crystal's structure, and relaxing or resizing it with learned potentials"}, "ground_state": {"method": "r²SCAN", "program": "our DFT code", "energy_above_hull_meV_per_atom": 0, "magnetic_order": "none"}, "notes_on_the_results": {"notes": ["Within 1.5 eV of the Fermi level the density of states, per eV and atom and averaged over about 0.1 eV, is highest (0.88) at −1.20 eV. Within 1.5 eV of the Fermi level it is lowest (0.024) at +0.05 eV.", "The remaining notes are on the crystal's structure and ground state.", "The ground state's bands, in r²SCAN, touch or overlap only slightly, and that functional can close a real gap."]}, "run_times": {"this_property": ["Our DFT code, r²SCAN single point with density of states (16 atoms, 6×6×6 k-mesh, 11×11×11 k-mesh for the density of states): 79 s on 16 vCPUs (AMD EPYC)."]}}